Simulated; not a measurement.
{"reaction": "RhCl3 + GeH4 → RhH(GeH3)Cl3", "what": "Oxidative addition in the gas: the metal inserts into the Ge–H bond of GeH4.", "about": "One reaction of two uncharged molecules in the gas. The first is a precursor for atomic layer or chemical vapour deposition, a fragment of one or the product of its earlier exchanges, and the other a co-reactant, etchant, by-product or radical that it may meet. Such reactions run where doses overlap, and are only analogues of those on a surface. The reaction was listed by rule, so the same pair may react faster in another way, and its molecules may never have been made. Each is taken as a monomer, though some, such as BH3 and many of Al's, dimerise. Formulas show which atoms are joined, and no multiple bonds.", "method": {"program": "PySCF 2.15.1, in Gaussian basis sets with density fitting. Elements beyond Kr have scalar-relativistic core potentials, and lighter ones no relativity.", "search": "The learned potential OrbMol-v2 searched each molecule's shapes, conformers and spins. It sought the path from random guesses with the bonds half made, and by drawing the free molecules together, and followed each saddle down on both sides. Isomers of one complex are taken to interconvert freely.", "structures": "The lowest few forms of each molecule and the lowest path's saddles were relaxed in ωB97X-D3(BJ), in def2-TZVP with def2-SVP on C and H. So were that path's intermediates, and the reactants' complex and the deepest one where the potential binds them by over 34 kJ/mol, in one whole spin. That functional also gave the harmonic vibrations (by finite differences), the dipoles, the Mayer bond orders and the Hirshfeld charges, whose free atoms are spherical, spin-restricted Hartree–Fock ones.", "energies": "Single points on those structures in def2-TZVPD, with no counterpoise correction. ωB97M-V is the main method, and each molecule has the spin that is lowest in it. Open shells are unrestricted, and so is a singlet saddle, pair's complex or molecule with a partly filled d shell, where ωB97X-D3(BJ) finds that lower. Those states were tested for stability only in that functional, from which the others start. The d⁰ molecules of Cr, Ru and Os were tested too, unless a doubt says otherwise, but are taken as open shells only where all four functionals prefer that by 8 kJ/mol or more, since exact exchange favours it. Other singlet molecules are restricted and untested. r²SCAN has no exact exchange, and usually puts barriers too low. Spin–orbit coupling is left out, but for the levels of free O, OH and halogen atoms, which are from separate first-order PBE0 runs in our DFT code.", "CCSD(T)": "On restricted Hartree–Fock orbitals with a frozen core, in def2-TZVPP, plus MP2's change on going to def2-QZVPP. It isn't extrapolated to a complete basis. Transition metals' outer s and p shells, and the d shells of Ga to Br and In to I, are correlated in these valence bases with no counterpoise correction, which overbinds their saddles and complexes (by up to 26 kJ/mol, or 39%, in a few tests in MP2).", "thermal_terms": "Ideal gases at 1 bar, of rigid rotors with unscaled harmonic vibrations, each in one conformer. The entropy of modes under about 100 cm⁻¹ is damped by Grimme's formula. All the methods share these terms.", "rates": "Transition-state theory from the free reactants over each saddle, with Eckart's tunnelling. That is in series with their meeting, as hard spheres 5 Å across, and with the products' parting, by detailed balance with such a meeting (or for a single product, with its falling apart at kT/h). They're forward rates, in the limit of high pressure, with any complex in a steady state. An error of 10 kJ/mol changes one eightfold at 300 °C. The shared entropies' error can be tenfold too, and isn't in the spread."}, "known_errors": ["Against measurements on small molecules, ωB97M-V missed three of our five marks. Its reaction enthalpies are off by 7 kJ/mol on average (8%) in 27 cases with no transition metal, which passed, and by 20 (24%) in 14 with one, which missed. Its 16 rates of abstraction are off threefold on average, which passed. Its 12 other rates are off twentyfold, and their changes between like cases by 106%, which missed. The worst are its only two of transition metals: Ti(NMe2)4 with NH3 is ten million times too slow, for no known reason, and Fe(CO)4 with H2, which changes spin, 20,000 times too fast. Its 20 activation energies are off by 7 kJ/mol (42%), which missed. In that order CCSD(T), which lacks that Ti case, is off by 6%, 16%, elevenfold, eightfold and 21%. Four more cases have no calculated rate. Nearly all the rates are of silanes and germanes, and none is of Mo, W, Ru, Rh or Ir, nor of an exchange between centres, a silylation, an addition to an oxo or a transfer of O.", "In 47 random cases with a rate, most of them small, a separate search from other random starts gave one over ten times higher in 1 (2%), by 300,000 times, and over ten times lower in 2.", "DFT refines only the potential's lowest saddle for a stage, unless that fails. "], "molecules": {"RhCl3": {"spin": "singlet", "other_spins_over_it_kJ_mol": {"triplet": {"ωB97M-V": 8.6, "PW6B95-D3(BJ)": -3.1, "PBE0-D3(BJ)": -10.5, "r²SCAN-D4": -22.6}, "quintet": {"ωB97M-V": 30.4, "PW6B95-D3(BJ)": 22.2, "PBE0-D3(BJ)": 11.1, "r²SCAN-D4": -10.9}}, "charges_e": ["Rh +0.47"], "dipole_D": 2.44, "symmetry_number": 3}, "GeH4": {"spin": "singlet", "reacting_bonds": ["Ge–H 1.53 Å, order 0.96"], "charges_e": ["Ge +0.24"], "dipole_D": 0.0, "symmetry_number": 12}, "RhH(GeH3)Cl3": {"spin": "singlet", "reacting_bonds": ["Rh–Ge 2.52 Å, order 0.54", "Rh–H 1.50 Å, order 0.80"], "charges_e": ["Rh +0.40"], "dipole_D": 3.32, "symmetry_number": 1}}, "the_parted_bond_in_the_product": "Ge–H 2.13 Å, order 0.09", "reaction_enthalpy_at_298_K_kJ_mol": {"ωB97M-V": -84.2, "PW6B95-D3(BJ)": -83.9, "PBE0-D3(BJ)": -92.0, "r²SCAN-D4": -94.8, "CCSD(T)": -97.2, "range": "13.3 kJ/mol, 15% of their mean size", "signs": "agree"}, "of_which_zero_point_kJ_mol": 8.3, "reaction_entropy_at_298_K_J_mol_K": -137.1, "ωB97M-V_reaction_free_energy_at_1_bar_kJ_mol": {"100 °C": -32.8, "200 °C": -18.9, "300 °C": -5.4, "400 °C": 8.0}, "paths": [{"whole_spin": "singlet", "tries": 216, "path": "The lowest found. A lower one may exist.", "stages": [{"saddle_between": "an intermediate with both the old and the new bonds and the product, by descents in DFT", "imaginary_mode_cm-1": "115i", "enthalpy_over_the_free_reactants_at_298_K_kJ_mol": {"ωB97M-V": -35.7, "PW6B95-D3(BJ)": -38.9, "PBE0-D3(BJ)": -44.4, "r²SCAN-D4": -50.8, "CCSD(T)": -49.5, "range": "15.1 kJ/mol, 34% of their mean size", "signs": "agree"}, "of_which_zero_point_kJ_mol": 8.3, "entropy_at_298_K_J_mol_K": -149.9, "parting": ["Ge–H 1.74 Å, order 0.34"], "forming": ["Rh–Ge 2.69 Å, order 0.37", "Rh–H 1.59 Å, order 0.61"], "charge_on_the_first_reactants_atoms_e": -0.15, "structure_Å": "Rh 0.00 0.00 0.00; Cl 0.61 -1.91 -0.96; Cl 1.19 1.87 0.02; Cl -1.81 0.06 -1.29; Ge -1.56 1.91 1.08; H -0.66 0.46 1.37; H -2.89 1.26 1.45; H -0.91 2.61 2.28; H -1.61 2.78 -0.17"}], "lowest_complexes_found": [{"what": "an intermediate with both the old and the new bonds", "enthalpy_over_the_free_reactants_at_298_K_kJ_mol": {"ωB97M-V": -53.4, "PW6B95-D3(BJ)": -52.7, "PBE0-D3(BJ)": -56.8, "r²SCAN-D4": -58.7, "range": "6.0 kJ/mol, 11% of their mean size", "signs": "agree"}, "entropy_at_298_K_J_mol_K": -136.7, "parting": ["Ge–H 1.63 Å, order 0.52"], "forming": ["Rh–Ge 2.86 Å, order 0.27", "Rh–H 1.71 Å, order 0.41"], "charge_on_the_first_reactants_atoms_e": -0.12}]}], "rates": {"°C": [100, 200, 300, 400], "log10_rate_constant_cm3_per_molecule_and_s": {"ωB97M-V": [-9.7, -10.2, -10.7, -11.0], "PW6B95-D3(BJ)": [-9.6, -9.9, -10.4, -10.7], "PBE0-D3(BJ)": [-9.5, -9.6, -10.0, -10.4], "r²SCAN-D4": [-9.5, -9.5, -9.7, -10.0], "CCSD(T)": [-9.5, -9.5, -9.7, -10.0], "range": [0.2, 0.7, 1.0, 1.0]}, "ωB97M-V_log10_chance_per_collision": [-0.2, -0.7, -1.2, -1.6], "ωB97M-V_limited_at_300_°C_by": "a saddle", "ωB97M-V_tunnelling_factor_at_the_highest_saddle": [1.0, 1.0, 1.0, 1.0]}, "doubts": ["A single product has to lose its energy in collisions, so at a reactor's low pressure the rate can be far lower, or the product may fall apart in another way.", "Some of these results are doubtful; see the notes after them."], "notes_on_the_results": {"doubts": ["RhCl3 is lower as a triplet in PW6B95-D3(BJ) (3 kJ/mol) and PBE0-D3(BJ) (10 kJ/mol) and r²SCAN-D4 (23 kJ/mol), but every method's values are for the singlet.", "RhCl3 is lower as a quintet in r²SCAN-D4 (11 kJ/mol), but every method's values are for the singlet.", "In ωB97X-D3(BJ) RhH(GeH3)Cl3 has a singlet form at least 99 kJ/mol lower, in which a new Cl–Ge bond has formed, so it may not last.", "In DFT the singlet path stops at an intermediate, and the rest of the way wasn't followed, so a higher saddle may have been missed.", "Its highest saddle lies below the free reactants in electronic energy, where transition-state theory overstates the rate. No barrier was sought on the way into the complex before it."]}, "run_times": ["search over shapes, conformers and spins, with the learned potential OrbMol-v2, 3 runs (4 to 9 atoms): 10 to 42 s each on 4 vCPUs (AMD EPYC, Intel Xeon).", "ωB97X-D3(BJ) relaxations and vibrations, and single points in four functionals, in PySCF (4 atoms): 2,170 s on 16 vCPUs (AMD EPYC).", "ωB97X-D3(BJ) relaxations and vibrations, and single points in four functionals, in PySCF (5 atoms): 24 s on 4 vCPUs (AMD EPYC).", "ωB97X-D3(BJ) relaxations and vibrations, and single points in four functionals, in PySCF (9 atoms): 1,350 s on 8 vCPUs (AMD EPYC).", "search for a reaction's path, with the learned potential OrbMol-v2, 2 runs (9 atoms): 192 to 221 s each on 16 vCPUs (AMD EPYC, Intel Xeon).", "ωB97X-D3(BJ) saddle search and vibrations, and single points in four functionals, in PySCF (9 atoms): 956 s on 8 vCPUs (AMD EPYC).", "ωB97X-D3(BJ) relaxation of a complex, its vibrations, and single points in four functionals, in PySCF (9 atoms): 697 s on 8 vCPUs (AMD EPYC).", "CCSD(T) in a triple-zeta basis, and MP2 in that and a quadruple-zeta one, in PySCF, 2 runs (9 atoms): 1,330 to 2,090 s each on 16 vCPUs (AMD EPYC).", "CCSD(T) in a triple-zeta basis, and MP2 in that and a quadruple-zeta one, in PySCF (4 atoms): 411 s on 8 vCPUs (AMD EPYC).", "CCSD(T) in a triple-zeta basis, and MP2 in that and a quadruple-zeta one, in PySCF (5 atoms): 44 s on 4 vCPUs (AMD EPYC)."]}